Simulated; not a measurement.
{"material": "Pnma MoGe₂(001) on F-43m ScAuSn(110)", "family": "metals on semiconductors and insulators", "design": {"substrate": "ScAuSn", "film": "MoGe2", "fit": 1}, "method": "One abrupt interface between two stoichiometric slabs in vacuum, at 0 K, with the film strained to the substrate. Indices are on the axes of each space group's standard setting. Each crystal was relaxed beforehand in r²SCAN+rVV10 in VASP. The learned potential PET-MAD ranked its faces and endings, and with D3 chose the arrangement, and but for magnetic metals and some other magnets set the film's thinning and inner displacements and each slab's far face, which DFT holds as they are. r²SCAN+rVV10 in our DFT code (PAW, 480 eV, dipole correction) relaxed up to 6 Å on each side of the interface, and the same atoms of each slab alone, for up to three pairs of endings. The values are those of the pair with the highest work of separation less the cost of its two cuts, which is the potential's less what the bare slabs gain in DFT. Band edges are those of the unstrained bulk crystals in HSE06, plus any spin–orbit shift from r²SCAN in VASP, lined up by the atoms' potentials in each slab's middle, and followed to the interface along any field there.", "check_against_measurements": {"summary": "The barriers were compared with published measurements on 249 pairs, whatever face was measured and with a pair's two barriers related by its measured gap, and were 0.45 eV off for electrons and 0.53 for holes (root mean square), with the largest misses on wide gaps. Their differences between two substrates under one metal beat predicting none, though for electrons only narrowly without the gaps of over 5 eV, but those between two metals on one substrate didn't: they were 0.44 eV off against 0.38, though 70% of those measured at 0.2 eV or more had the right sign. The works were compared with those of 62 pairs, mostly from liquid drops on ceramics or glass and then raised by 28% (the median by which the solid metals' calculated surface energies exceed their liquids' measured surface tensions), and were 0.76 J/m² too high on average, most of all on nitrides, SiC and diamond, and their differences were worse than predicting none (1.04 against 0.54 J/m²). The dipole is unchecked. Where two metals' barriers were calculated to differ by 0.65 eV or more, the measured difference was typically a third of that, so a ranking of metals is the calculation's, and may not hold in real contacts. The 25 electron barriers that were calculated at 0.6 eV or less, with 1.5 eV or more for holes, were 0.5 eV too low on average. About a fifth of the library was added after this comparison: most of its magnets, ordered alloys and semimetals, every crystal of over 24 atoms, and those with Pr, Nd or a noble gas. Eleven electron barriers with those metals, seven of them Cr's, were then 0.77 eV off, or 0.43 without Cr on BN, which was 2.2 eV too low. Three more were stopped unfinished.", "properties": {"electron barrier": {"bar": "missed, with an error in a change of substrate of 0.63 eV, against a bar of 0.40 and 1.31 for predicting no change", "least_change_taken_as_resolved": "0.65 eV"}, "hole barrier": {"bar": "missed, with an error in a change of substrate of 0.80 eV, against a bar of 0.40 and 1.71 for predicting no change", "least_change_taken_as_resolved": "0.8 eV"}}, "failed": {"a barrier's change between two metals on one substrate": "an error of 0.44 eV, against a bar of 0.40 and 0.38 for predicting no change", "work of separation": "an error in a change of 1.04 J/m², against a bar of 0.45 and 0.54 for predicting no change"}}, "known_limit": "Against measurements of liquid metals on crystals with a gap, this method's works of separation did worse than predicting no change. They are those of ideal, clean faces, and can be many times the measured ones, above all on diamond, SiC and nitrides. Our DFT code often warns that a k-mesh, which is shifted off Γ, lacks the crystal's symmetry. For 107 bulk crystals with that warning, the HSE06 gaps were within 0.1 eV of VASP's. Its effect on the slabs is untested.", "warnings": ["Nothing tests how far the two crystals would react in time, or whether this interface could be grown. Other faces, endings or oxygen contents can give very different values."], "caution": "Some of these results are doubtful; see the notes after them.", "substrate": {"formula": "ScAuSn", "space_group": "F-43m", "lattice_lengths_A": [6.45, 6.45, 6.45], "face": "(110)", "cells_in_the_ending": 1, "outer_planes_before_relaxing": "ScAuSn, ScAuSn at 2.3 Å", "on_the_relaxed_bare_face": "each element's outermost atom lies at a depth of 0.0 Å for Sn, 0.3 Å for Sc and 0.3 Å for Au", "hse06_gap_eV": 0.16, "r2scan_rvv10_gap_without_spin_orbit_coupling_eV": 0.22, "spin_orbit_coupling_included": true, "bare_ionisation_energy_eV": 4.16, "bare_electron_affinity_eV": 4.01}, "film": {"formula": "MoGe2", "space_group": "Pnma", "lattice_lengths_A": [6.334, 3.451, 8.56], "face": "(001)", "cells_in_the_ending": 1, "outer_planes_before_relaxing": "Ge, Mo at 0.3 Å, Mo at 1.7 Å, Ge at 2.0 Å", "on_the_relaxed_bare_face": "each element's outermost atom lies at a depth of 0.0 Å for Ge and 0.3 Å for Mo", "note": "The lattice lengths are the unstrained crystal's, and the bare levels the strained film's.", "bare_work_function_eV": 4.27}, "fit": "4 cells of MoGe₂(001) on 3 of ScAuSn(110), with [100] along [001], in 88.2 Å² and 162 atoms; the film is strained by +1.8% and −0.9% in the plane and +0.0% along its normal", "values": {"electron_barrier_eV": 0.29, "hole_barrier_eV": -0.14, "work_of_separation_J_per_m2": 2.63, "shortest_distance_across_A": 2.58, "interface_dipole_eV": -0.02}, "standard_errors": {"electron_barrier_eV": 0.14, "hole_barrier_eV": 0.14, "interface_dipole_eV": 0.14}, "definitions": {"electron_barrier_eV": "The substrate's conduction edge less the Fermi level.", "hole_barrier_eV": "The Fermi level less the substrate's valence edge.", "work_of_separation_J_per_m2": "The energy to part the interface into two relaxed slabs, with the film still strained.", "shortest_distance_across_A": "The shortest distance between an atom of the substrate and one of the film.", "interface_dipole_eV": "How far joining raises the film's levels against the substrate's, from where a common vacuum level puts them.", "standard_errors": "Rough allowances for tied endings, a field in a slab, charge in r²SCAN's bands or a semimetal's gap on the k-mesh. They aren't statistical, and leave out the method's own error."}, "search": ["the learned potential PET-MAD, with D3's dispersion, relaxed 32 placings of 2 pairs of endings, and has a work of separation of 2.71 J/m² for this one", "ScAuSn ends, before relaxing and in one cell of its face, in ScAuSn, ScAuSn at 2.3 Å", "MoGe₂ ends, before relaxing and in one cell of its face, in Ge, Mo at 0.3 Å, Mo at 1.7 Å, Ge at 2.0 Å"], "other_endings": ["in the same DFT with MoGe₂ ending in Ge, Ge at 0.7 Å, Ge at 1.5 Å, Mo at 1.8 Å, which ranks 0.36 J/m² behind: electron barrier 0.22 eV, hole barrier −0.07 eV, dipole +1.08 eV and work of separation 2.21 J/m², with a bare work function of 5.31 eV for MoGe₂ and Ge–Sc nearest across (its joined cell's furthest atom, of Ge, moved 0.41 Å; less sure, for a negative barrier)"], "bonding": "shortest distance across 2.58 Å (Ge–Sc, the film's atom first); contacts within 1.17 times their covalent radii and 0.7 Å of both atoms' shortest: Ge–Sc 5.7 per nm² at 2.58–2.78 Å, Ge–Au 3.4 per nm² at 2.61–2.72 Å, Mo–Sn 4.5 per nm² at 2.65–2.83 Å, Mo–Au 6.8 per nm² at 2.98–3.27 Å, Mo–Sc 2.3 per nm² at 3.23 Å", "structure": {"cell_A": [[0.0, 6.45, 0.0], [-13.682, 0.0, 0.0], [0.0, 0.0, 48.0]], "symbols": "Sc Au Sn Sc Au Sn Sc Au Sn Sc Au Sn Sc Au Sn Sc Au Sn Sc Au Sn Sc Au Sn Sc Au Sn Sc Au Sn Sc Au Sn Sc Au Sn Sc Au Sn Sc Au Sn Sc Au Sn Sc Au Sn Sc Au Sn Sc Au Sn Sc Au Sn Sc Au Sn Sc Au Sn Sc Au Sn Sc Au Sn Sc Au Sn Sc Au Sn Sc Au Sn Sc Au Sn Sc Au Sn Sc Au Sn Sc Au Sn Ge Ge Ge Mo Mo Ge Ge Ge Ge Mo Mo Ge Ge Ge Ge Mo Mo Ge Ge Ge Ge Mo Mo Ge Ge Ge Ge Mo Mo Ge Ge Ge Ge Mo Mo Ge Ge Ge Ge Mo Mo Ge Ge Ge Ge Mo Mo Ge Ge Ge Ge Mo Mo Ge Ge Ge Ge Mo Mo Ge Ge Ge Ge Mo Mo Ge Ge Ge Ge Mo Mo Ge", "substrate_atoms": 90, "positions_from_the_learned_potential_A": [[-6.84, 3.28, 6.98], [-9.12, 4.96, 6.92], [-6.85, 0.13, 6.64], [-9.12, 0.0, 9.14], [-6.84, 1.58, 9.17], [-9.12, 3.2, 9.15], [-6.84, 3.22, 11.44], [-9.12, 4.84, 11.44], [-6.84, 0.0, 11.44], [-4.56, 0.0, 13.72], [-6.84, 1.61, 13.72], [-9.12, 3.22, 13.72], [-6.84, 3.22, 16.0], [-4.56, 4.84, 16.0], [-6.84, 0.0, 16.0], [-9.12, 0.0, 18.28], [-6.84, 1.61, 18.28], [-4.56, 3.22, 18.28], [-6.84, 3.22, 20.56], [-9.12, 4.84, 20.56], [-6.84, 0.0, 20.56], [-9.12, 0.0, 22.84], [-6.84, 1.61, 22.84], [-9.12, 3.22, 22.84], [-6.84, 3.09, 25.34], [-9.15, 4.81, 25.07], [-6.84, 6.36, 24.98], [-8.76, 0.24, 27.16], [-6.84, 2.4, 28.14], [-9.37, 3.35, 27.38], [-2.28, 3.28, 6.98], [-4.56, 4.96, 6.92], [-2.29, 0.13, 6.64], [-4.56, 0.0, 9.14], [-2.28, 1.58, 9.17], [-4.56, 3.2, 9.15], [-2.28, 3.22, 11.44], [-4.56, 4.84, 11.44], [-2.28, 0.0, 11.44], [-0.0, 0.0, 13.72], [-2.28, 1.61, 13.72], [-4.56, 3.22, 13.72], [-2.28, 3.22, 16.0], [-0.0, 4.84, 16.0], [-2.28, 0.0, 16.0], [-4.56, 0.0, 18.28], [-2.28, 1.61, 18.28], [-0.0, 3.22, 18.28], [-2.28, 3.22, 20.56], [-4.56, 4.84, 20.56], [-2.28, 0.0, 20.56], [-4.56, 0.0, 22.84], [-2.28, 1.61, 22.84], [-4.56, 3.22, 22.84], [-2.25, 3.18, 25.17], [-4.53, 4.81, 25.07], [-2.3, 0.01, 25.16], [-4.93, 0.23, 27.16], [-2.26, 1.57, 27.58], [-4.32, 3.35, 27.38], [-11.4, 3.28, 6.98], [-0.0, 4.96, 6.92], [-11.41, 0.13, 6.64], [-13.68, 0.0, 9.14], [-11.4, 1.58, 9.17], [-0.0, 3.2, 9.15], [-11.4, 3.22, 11.44], [0.0, 4.84, 11.44], [-11.4, 0.0, 11.44], [-9.12, 0.0, 13.72], [-11.4, 1.61, 13.72], [0.0, 3.22, 13.72], [-11.4, 3.22, 16.0], [-9.12, 4.84, 16.0], [-11.4, 0.0, 16.0], [0.0, 0.0, 18.28], [-11.4, 1.61, 18.28], [-9.12, 3.22, 18.28], [-11.4, 3.22, 20.56], [0.0, 4.84, 20.56], [-11.4, 0.0, 20.56], [0.0, 0.0, 22.84], [-11.4, 1.61, 22.84], [0.0, 3.22, 22.84], [-11.43, 3.18, 25.16], [-13.68, 4.8, 25.08], [-11.38, 0.01, 25.16], [-0.0, 6.42, 27.25], [-11.43, 1.57, 27.58], [-0.0, 3.21, 27.44], [-6.83, 0.31, 41.36], [-8.54, 5.03, 40.6], [-6.84, 2.98, 39.56], [-8.55, 1.02, 39.37], [-8.55, 4.29, 38.06], [-6.84, 6.31, 37.73], [-8.55, 1.8, 36.93], [-6.84, 3.55, 36.21], [-8.55, 5.51, 35.45], [-6.84, 1.07, 35.12], [-6.84, 4.31, 33.79], [-8.55, 2.28, 33.41], [-6.84, 0.34, 32.66], [-8.57, 5.05, 31.98], [-6.84, 3.11, 31.13], [-8.54, 1.07, 30.85], [-8.4, 4.52, 29.55], [-6.85, 0.0, 29.18], [-10.25, 0.31, 41.36], [-11.96, 5.03, 40.6], [-10.26, 2.98, 39.56], [-11.97, 1.02, 39.37], [-11.97, 4.29, 38.06], [-10.26, 6.31, 37.73], [-11.97, 1.8, 36.93], [-10.26, 3.55, 36.21], [-11.97, 5.51, 35.45], [-10.26, 1.07, 35.12], [-10.27, 4.29, 33.77], [-11.97, 2.27, 33.4], [-10.28, 0.33, 32.65], [-11.93, 4.96, 31.92], [-10.17, 3.09, 31.01], [-11.98, 1.01, 30.82], [-11.89, 4.2, 29.44], [-10.33, 6.26, 29.31], [-13.68, 0.31, 41.36], [-1.7, 5.03, 40.6], [-13.68, 2.98, 39.56], [-1.71, 1.02, 39.37], [-1.71, 4.29, 38.06], [-13.68, 6.31, 37.73], [-1.71, 1.8, 36.93], [-13.68, 3.55, 36.21], [-1.71, 5.51, 35.45], [-0.0, 1.07, 35.12], [-0.0, 4.28, 33.74], [-1.71, 2.27, 33.4], [-13.68, 0.29, 32.66], [-1.75, 4.96, 31.92], [-0.0, 3.03, 31.0], [-1.71, 1.01, 30.82], [-1.8, 4.2, 29.44], [-13.68, 5.9, 29.79], [-3.41, 0.31, 41.36], [-5.12, 5.03, 40.6], [-3.42, 2.98, 39.56], [-5.13, 1.02, 39.37], [-5.13, 4.29, 38.06], [-3.42, 6.31, 37.73], [-5.13, 1.8, 36.93], [-3.42, 3.55, 36.21], [-5.13, 5.51, 35.45], [-3.42, 1.07, 35.12], [-3.42, 4.29, 33.77], [-5.13, 2.28, 33.41], [-3.41, 0.33, 32.65], [-5.12, 5.05, 31.98], [-3.51, 3.09, 31.01], [-5.15, 1.07, 30.85], [-5.29, 4.52, 29.55], [-3.36, 6.26, 29.31]], "relaxed_positions_A": [[-6.84, 3.28, 6.98], [-9.12, 4.96, 6.92], [-6.85, 0.13, 6.64], [-9.12, 0.0, 9.14], [-6.84, 1.58, 9.17], [-9.12, 3.2, 9.15], [-6.84, 3.22, 11.44], [-9.12, 4.84, 11.44], [-6.84, 0.0, 11.44], [-4.56, 0.0, 13.72], [-6.84, 1.61, 13.72], [-9.12, 3.22, 13.72], [-6.84, 3.22, 16.0], [-4.56, 4.84, 16.0], [-6.84, 0.0, 16.0], [-9.12, 0.0, 18.28], [-6.84, 1.61, 18.28], [-4.56, 3.22, 18.28], [-6.84, 3.22, 20.56], [-9.12, 4.84, 20.56], [-6.84, 0.0, 20.56], [-9.12, 0.0, 22.84], [-6.84, 1.61, 22.84], [-9.12, 3.22, 22.84], [-6.84, 3.12, 25.33], [-9.14, 4.8, 25.07], [-6.84, 6.37, 24.98], [-8.76, 0.22, 27.19], [-6.84, 2.39, 28.14], [-9.36, 3.35, 27.39], [-2.28, 3.28, 6.98], [-4.56, 4.96, 6.92], [-2.29, 0.13, 6.64], [-4.56, 0.0, 9.14], [-2.28, 1.58, 9.17], [-4.56, 3.2, 9.15], [-2.28, 3.22, 11.44], [-4.56, 4.84, 11.44], [-2.28, 0.0, 11.44], [0.0, 0.0, 13.72], [-2.28, 1.61, 13.72], [-4.56, 3.22, 13.72], [-2.28, 3.22, 16.0], [0.0, 4.84, 16.0], [-2.28, 0.0, 16.0], [-4.56, 0.0, 18.28], [-2.28, 1.61, 18.28], [0.0, 3.22, 18.28], [-2.28, 3.22, 20.56], [-4.56, 4.84, 20.56], [-2.28, 0.0, 20.56], [-4.56, 0.0, 22.84], [-2.28, 1.61, 22.84], [-4.56, 3.22, 22.84], [-2.26, 3.17, 25.18], [-4.54, 4.8, 25.07], [-2.31, 0.0, 25.16], [-4.93, 0.22, 27.19], [-2.26, 1.57, 27.61], [-4.32, 3.35, 27.39], [-11.4, 3.28, 6.98], [-0.0, 4.96, 6.92], [-11.41, 0.13, 6.64], [-13.68, 0.0, 9.14], [-11.4, 1.58, 9.17], [-0.0, 3.2, 9.15], [-11.4, 3.22, 11.44], [0.0, 4.84, 11.44], [-11.4, 0.0, 11.44], [-9.12, 0.0, 13.72], [-11.4, 1.61, 13.72], [0.0, 3.22, 13.72], [-11.4, 3.22, 16.0], [-9.12, 4.84, 16.0], [-11.4, 0.0, 16.0], [0.0, 0.0, 18.28], [-11.4, 1.61, 18.28], [-9.12, 3.22, 18.28], [-11.4, 3.22, 20.56], [0.0, 4.84, 20.56], [-11.4, 0.0, 20.56], [0.0, 0.0, 22.84], [-11.4, 1.61, 22.84], [0.0, 3.22, 22.84], [-11.42, 3.17, 25.18], [-13.68, 4.8, 25.09], [-11.37, 0.0, 25.16], [-0.0, 6.49, 27.22], [-11.42, 1.57, 27.61], [-0.0, 3.23, 27.48], [-6.83, 0.31, 41.34], [-8.54, 5.03, 40.59], [-6.84, 2.98, 39.55], [-8.55, 1.01, 39.36], [-8.55, 4.28, 38.04], [-6.84, 6.31, 37.72], [-8.55, 1.8, 36.92], [-6.84, 3.54, 36.2], [-8.55, 5.51, 35.44], [-6.84, 1.07, 35.1], [-6.84, 4.3, 33.77], [-8.55, 2.29, 33.41], [-6.84, 0.36, 32.65], [-8.56, 5.08, 31.98], [-6.84, 3.11, 31.2], [-8.53, 1.09, 30.86], [-8.38, 4.51, 29.56], [-6.84, 0.01, 29.2], [-10.26, 0.31, 41.34], [-11.96, 5.03, 40.59], [-10.26, 2.98, 39.55], [-11.97, 1.01, 39.36], [-11.97, 4.28, 38.04], [-10.26, 6.31, 37.72], [-11.97, 1.8, 36.92], [-10.26, 3.54, 36.2], [-11.97, 5.51, 35.44], [-10.26, 1.07, 35.1], [-10.27, 4.29, 33.75], [-11.97, 2.27, 33.4], [-10.28, 0.35, 32.63], [-11.96, 4.96, 31.93], [-10.17, 3.1, 31.09], [-11.96, 1.05, 30.79], [-11.91, 4.15, 29.49], [-10.31, 6.23, 29.34], [-13.68, 0.31, 41.34], [-1.7, 5.03, 40.59], [-13.68, 2.98, 39.55], [-1.71, 1.01, 39.36], [-1.71, 4.28, 38.04], [-13.68, 6.31, 37.72], [-1.71, 1.8, 36.92], [-13.68, 3.54, 36.2], [-1.71, 5.51, 35.44], [-0.0, 1.07, 35.1], [-0.0, 4.28, 33.73], [-1.72, 2.27, 33.4], [-13.68, 0.31, 32.63], [-1.73, 4.96, 31.93], [-0.0, 3.03, 31.1], [-1.72, 1.05, 30.79], [-1.77, 4.15, 29.49], [-13.68, 5.91, 29.73], [-3.41, 0.31, 41.34], [-5.12, 5.03, 40.59], [-3.42, 2.98, 39.55], [-5.13, 1.01, 39.36], [-5.13, 4.28, 38.04], [-3.42, 6.31, 37.72], [-5.13, 1.8, 36.92], [-3.42, 3.54, 36.2], [-5.13, 5.51, 35.44], [-3.42, 1.07, 35.1], [-3.42, 4.29, 33.75], [-5.13, 2.29, 33.41], [-3.4, 0.35, 32.63], [-5.12, 5.08, 31.98], [-3.51, 3.1, 31.09], [-5.15, 1.09, 30.86], [-5.3, 4.51, 29.56], [-3.37, 6.23, 29.34]], "largest_force_eV_per_A": 0.035}, "notes_on_the_results": {"warnings": ["A negative barrier's size isn't reliable, since the edges were corrected after the charge had settled, and the k-mesh misses the band's extremum. It means that there is little or no barrier, and that the other is about the gap."]}, "run_times": ["structure search with the learned potential PET-MAD and D3 (162 atoms): 288 s on 16 vCPUs (AMD EPYC).", "r²SCAN+rVV10 potentials and edges of a bulk crystal in our DFT code (3 atoms): 4 s on 16 vCPUs (AMD EPYC).", "HSE06 band edges of a bulk crystal in our DFT code (3 atoms): 10 s on 16 vCPUs (AMD EPYC).", "r²SCAN+rVV10 relaxation of a slab in our DFT code, 5 runs (72 to 162 atoms): 114 to 1,235 s each on 16 vCPUs (AMD EPYC, Intel Xeon).", "r²SCAN+rVV10 single point of a slab in our DFT code, 2 runs (162 atoms): 278 to 420 s each on 60 vCPUs (Intel Xeon).", "r²SCAN+rVV10 single point of a slab in our DFT code, 3 runs (72 to 90 atoms): 94 to 214 s each on 16 vCPUs (Intel Xeon)."]}